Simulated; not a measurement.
{"material": "amorphous La₅₁Al₃₆Si₁₃ oxide", "family": "silicate, aluminate and oxynitride glasses", "design": {"Al": 36, "Mg": 0, "Sr": 0, "La": 51, "Y": 0, "Sc": 0, "Ta": 0, "Ti": 0, "nitrogen": 0}, "nominal_atomic_percent": {"La": 19.88, "Al": 14.04, "Si": 5.07, "O": 61.01}, "method": "One small cell of this glass, which a learned potential quenched from the melt. r²SCAN in the DFT code relaxed the atoms without spin, in a cell whose volume the potential had set, and HSE06 was run on the result. A gap lies between a cell's highest filled and lowest empty levels at Γ, so tail and defect states count. The formation energy is from the elements' crystals and O₂ and N₂ molecules, with no correction. The quench is many orders of magnitude faster than any real melt's, and the glass has no hydrogen or pores, so a deposited film may be denser or lighter. This composition may crystallise or unmix when it is really melted.", "check_against_measurements": "None of these values has been checked against measurements.", "atoms_in_the_cell": {"Al": 11, "La": 15, "O": 47, "Si": 4}, "shows_crystalline_order": false, "formation_energy_ev_per_atom": -3.41, "r2scan_gap_ev": 3.994, "hse06_gap_ev": 5.015, "relaxation": {"converged": true, "steps": 6, "energy_change_ev": -0.076, "largest_force_left_ev_per_angstrom": 0.034}, "structure_from_the_learned_potential": {"cubic_cell_side_angstrom": 10.431, "positions_angstrom": {"Al": [[8.241, 7.811, 6.784], [0.898, 6.777, 5.809], [0.927, 0.723, 0.617], [10.055, 3.328, 1.079], [0.709, 6.464, 0.976], [0.03, 1.017, 4.561], [5.644, 8.257, 1.759], [8.538, 1.315, 2.23], [7.667, 2.831, 9.264], [2.475, 2.751, 2.557], [5.709, 8.487, 4.957]], "La": [[2.857, 10.08, 3.824], [4.015, 5.654, 3.027], [2.402, 3.285, 5.986], [1.016, 9.562, 7.45], [10.249, 4.553, 3.91], [3.262, 5.049, 10.032], [6.132, 10.409, 7.508], [5.109, 1.48, 0.603], [9.214, 8.342, 3.447], [9.752, 5.398, 8.378], [8.757, 9.042, 10.283], [5.922, 4.911, 7.175], [2.658, 8.721, 0.24], [7.395, 5.5, 0.919], [5.77, 1.956, 4.198]], "O": [[6.14, 4.287, 2.972], [4.898, 8.121, 3.406], [9.018, 2.998, 2.477], [0.439, 6.814, 4.151], [5.275, 6.616, 1.093], [6.801, 1.281, 2.16], [7.285, 1.478, 6.067], [8.606, 6.652, 9.899], [8.197, 5.885, 3.417], [1.143, 2.46, 1.308], [5.133, 10.225, 5.082], [4.645, 3.429, 5.747], [9.81, 2.35, 5.613], [0.804, 5.078, 6.287], [10.058, 7.614, 6.747], [10.404, 4.999, 1.548], [2.281, 4.204, 3.679], [1.782, 10.141, 1.837], [0.588, 9.793, 9.72], [9.136, 0.41, 3.602], [8.243, 3.329, 7.616], [4.765, 9.527, 0.902], [5.059, 8.055, 6.576], [3.178, 8.714, 8.337], [9.065, 3.546, 10.085], [7.101, 1.2, 9.435], [7.696, 3.909, 5.121], [9.559, 0.814, 0.888], [7.395, 8.355, 1.757], [2.191, 1.163, 7.253], [2.433, 7.566, 6.179], [2.758, 3.317, 8.521], [2.429, 6.638, 1.489], [3.831, 1.556, 2.878], [2.467, 1.029, 10.012], [7.996, 9.065, 7.986], [4.534, 1.309, 8.579], [3.966, 6.129, 7.952], [3.621, 3.706, 1.397], [1.169, 6.186, 9.691], [7.813, 6.17, 7.171], [10.267, 7.905, 1.386], [0.751, 9.959, 5.157], [7.469, 8.41, 5.288], [5.889, 5.956, 4.928], [1.494, 1.821, 3.997], [6.361, 4.008, 9.6]], "Si": [[2.958, 1.689, 8.608], [8.31, 2.699, 6.125], [6.979, 5.087, 4.12], [3.672, 7.581, 7.274]]}}, "structure_relaxed_by_dft": {"cubic_cell_side_angstrom": 10.431, "positions_angstrom": {"Al": [[8.233, 7.81, 6.775], [0.88, 6.778, 5.802], [0.928, 0.723, 0.615], [10.064, 3.318, 1.081], [0.709, 6.457, 1.002], [0.027, 1.015, 4.54], [5.64, 8.233, 1.762], [8.543, 1.323, 2.219], [7.68, 2.819, 9.278], [2.482, 2.768, 2.558], [5.713, 8.528, 4.953]], "La": [[2.855, 10.079, 3.818], [4.022, 5.657, 3.067], [2.407, 3.292, 6.015], [1.004, 9.566, 7.445], [10.245, 4.56, 3.922], [3.298, 5.09, 10.064], [6.15, 10.428, 7.493], [5.093, 1.454, 0.577], [9.209, 8.352, 3.439], [9.748, 5.397, 8.391], [8.751, 9.054, 10.276], [5.925, 4.894, 7.193], [2.631, 8.696, 0.238], [7.414, 5.497, 0.941], [5.788, 1.963, 4.169]], "O": [[6.154, 4.298, 2.995], [4.902, 8.113, 3.416], [9.029, 2.999, 2.476], [0.431, 6.814, 4.142], [5.26, 6.589, 1.1], [6.806, 1.295, 2.11], [7.299, 1.465, 6.039], [8.585, 6.645, 9.887], [8.201, 5.9, 3.465], [1.156, 2.464, 1.301], [5.126, 10.258, 5.049], [4.63, 3.41, 5.761], [9.814, 2.336, 5.624], [0.783, 5.088, 6.289], [10.058, 7.625, 6.754], [10.393, 4.993, 1.561], [2.273, 4.205, 3.697], [1.761, 10.121, 1.835], [0.582, 9.803, 9.708], [9.127, 0.409, 3.59], [8.232, 3.322, 7.616], [4.766, 9.499, 0.892], [5.035, 8.107, 6.563], [3.122, 8.668, 8.314], [9.09, 3.548, 10.076], [7.133, 1.178, 9.414], [7.708, 3.898, 5.132], [9.56, 0.842, 0.87], [7.391, 8.338, 1.755], [2.176, 1.177, 7.288], [2.442, 7.548, 6.112], [2.78, 3.32, 8.558], [2.43, 6.633, 1.513], [3.834, 1.564, 2.879], [2.495, 1.03, 10.033], [7.982, 9.048, 7.996], [4.539, 1.314, 8.573], [3.968, 6.12, 7.885], [3.631, 3.726, 1.409], [1.169, 6.208, 9.709], [7.821, 6.161, 7.156], [10.268, 7.909, 1.387], [0.738, 9.957, 5.141], [7.465, 8.442, 5.285], [5.899, 5.944, 4.962], [1.491, 1.819, 3.992], [6.373, 3.991, 9.619]], "Si": [[2.966, 1.695, 8.629], [8.314, 2.688, 6.131], [6.984, 5.089, 4.144], [3.657, 7.576, 7.234]]}}, "run_times": ["a learned potential's quench at 7 K/ps in LAMMPS, 4 melts to a run, 4 runs (400 to 403 atoms): 2,199 to 4,272 s each on 4 vCPUs (Intel Xeon).", "a learned potential's quench of 6 small cells in LAMMPS (82 atoms): 133 s on 4 vCPUs (Intel Xeon).", "r²SCAN relaxation, 6 runs (77 to 82 atoms): 45 to 78 s each on 16 vCPUs (AMD EPYC, Intel Xeon).", "r²SCAN single point, 6 runs (77 to 82 atoms): 6 to 12 s each on 16 vCPUs (AMD EPYC, Intel Xeon).", "HSE06 single point, 6 runs (77 to 82 atoms): 13 to 36 s each on 16 vCPUs (AMD EPYC, Intel Xeon)."]}